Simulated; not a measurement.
{"material": "F-43m CdS(110) on P4/nmm ThOS(001)", "family": "junctions of semiconductors and insulators", "design": {"substrate": "ThOS", "film": "CdS F-43m", "fit": 1}, "method": "One abrupt interface between two stoichiometric slabs in vacuum, at 0 K, with the film strained to the substrate. Indices are on the axes of each space group's standard setting. Each crystal was relaxed beforehand in r²SCAN+rVV10 in VASP. The learned potential PET-MAD ranked its faces and endings, and with D3 chose the arrangement, and but for magnetic metals and some other magnets set the film's thinning and inner displacements and each slab's far face, which DFT holds as they are. r²SCAN+rVV10 in our DFT code (PAW, 480 eV, dipole correction) relaxed up to 6 Å on each side of the interface, and the same atoms of each slab alone, for up to three pairs of endings. The values are those of the pair with the highest work of separation less the cost of its two cuts, which is the potential's less what the bare slabs gain in DFT. Band edges are those of the unstrained bulk crystals in HSE06, plus any spin–orbit shift from r²SCAN in VASP, lined up by the atoms' potentials in each slab's middle, and followed to the interface along any field there.", "check_against_measurements": {"summary": "The valence offsets were compared with published measurements on 103 pairs, whatever face was measured, and the conduction offsets on 40, many of them derived from measured gaps. They were 0.91 and 0.93 eV off (root mean square). Half of the valence offsets were within 0.38 eV, but 19 missed by over 1 eV, and the worst by 3.9 eV. Sorted afterwards, those with a face that is said to be made neutral by a partly filled plane, or with a warning of a field, did no better than predicting no change, and those with a gap of over 6 eV were about 1.2 eV off. The work and the dipole are unchecked. About a fifth of the library was added after this comparison: most of its magnets, ordered alloys and semimetals, every crystal of over 24 atoms, and those with Pr, Nd or a noble gas.", "properties": {"valence offset": {"bar": "missed, with a mean error in a change of 0.92 eV, against a bar of 0.35 and 1.76 for predicting no change", "least_change_taken_as_resolved": "0.95 eV"}, "conduction offset": {"bar": "missed, with a mean error in a change of 0.70 eV, against a bar of 0.35 and 1.42 for predicting no change", "least_change_taken_as_resolved": "0.95 eV"}}}, "known_limit": "Our DFT code often warns that a k-mesh, which is shifted off Γ, lacks the crystal's symmetry. For 107 bulk crystals with that warning, the HSE06 gaps were within 0.1 eV of VASP's. Its effect on the slabs is untested.", "warnings": ["Nothing tests how far the two crystals would react in time, or whether this interface could be grown. Other faces, endings or oxygen contents can give very different values."], "substrate": {"formula": "ThOS", "space_group": "P4/nmm", "lattice_lengths_A": [3.967, 3.967, 6.753], "face": "(001)", "cells_in_the_ending": 1, "outer_planes_before_relaxing": "S, Th at 1.1 Å, O₂ at 2.4 Å", "on_the_relaxed_bare_face": "each element's outermost atom lies at a depth of 0.0 Å for S, 1.2 Å for Th and 2.5 Å for O", "hse06_gap_eV": 1.85, "r2scan_rvv10_gap_without_spin_orbit_coupling_eV": 1.46, "spin_orbit_coupling_included": true, "bare_ionisation_energy_eV": 6.83, "bare_electron_affinity_eV": 4.98}, "film": {"formula": "CdS", "space_group": "F-43m", "lattice_lengths_A": [5.862, 5.862, 5.862], "face": "(110)", "cells_in_the_ending": 1, "outer_planes_before_relaxing": "CdS, CdS at 2.1 Å", "on_the_relaxed_bare_face": "each element's outermost atom lies at a depth of 0.0 Å for S and 0.7 Å for Cd", "note": "The lattice lengths are the unstrained crystal's, and the bare levels the strained film's.", "hse06_gap_eV": 2.11, "r2scan_rvv10_gap_without_spin_orbit_coupling_eV": 1.5, "spin_orbit_coupling_included": true, "bare_ionisation_energy_eV": 6.7, "bare_electron_affinity_eV": 4.59}, "fit": "2 cells of CdS(110) on 3 of ThOS(001), with [1-10] along [100], in 47.2 Å² and 116 atoms; the film is strained by +1.5% and −4.3% in the plane and +0.9% along its normal", "values": {"valence_offset_eV": 0.08, "conduction_offset_eV": 0.35, "work_of_separation_J_per_m2": 0.7, "shortest_distance_across_A": 2.59, "interface_dipole_eV": -0.04, "alignment": "between types I and II, as the two valence edges are nearly level"}, "standard_errors": {}, "definitions": {"valence_offset_eV": "The film's valence edge less the substrate's.", "conduction_offset_eV": "The film's conduction edge less the substrate's.", "work_of_separation_J_per_m2": "The energy to part the interface into two relaxed slabs, with the film still strained.", "shortest_distance_across_A": "The shortest distance between an atom of the substrate and one of the film.", "interface_dipole_eV": "How far joining raises the film's levels against the substrate's, from where a common vacuum level puts them."}, "search": ["the learned potential PET-MAD, with D3's dispersion, relaxed 32 placings, and has a work of separation of 0.72 J/m² for this one", "ThOS ends, before relaxing and in one cell of its face, in S, Th at 1.1 Å, O₂ at 2.4 Å", "CdS ends, before relaxing and in one cell of its face, in CdS, CdS at 2.1 Å"], "other_endings": [], "bonding": "shortest distance across 2.59 Å (Cd–S, the film's atom first); contacts within 1.17 times their covalent radii and 0.7 Å of both atoms' shortest: Cd–S 4.2 per nm² at 2.59 Å, S–Th 4.2 per nm² at 3.09–3.22 Å", "structure": {"cell_A": [[3.967, 0.0, 0.0], [0.0, 11.901, 0.0], [0.0, 0.0, 61.44]], "symbols": "S Th O O Th S S Th O O Th S S Th O O Th S S Th O O Th S S Th O O Th S S Th O O Th S S Th O O Th S S Th O O Th S S Th O O Th S S Th O O Th S S Th O O Th S S Th O O Th S Cd S Cd S Cd S Cd S Cd S Cd S Cd S Cd S Cd S Cd S Cd S Cd S Cd S Cd S Cd S Cd S Cd S Cd S Cd S Cd S Cd S Cd S", "substrate_atoms": 72, "positions_from_the_learned_potential_A": [[1.98, 0.0, 6.58], [3.97, 1.98, 7.71], [0.0, 0.0, 9.04], [1.99, 1.98, 9.04], [1.98, 0.0, 10.38], [0.0, 1.98, 11.46], [1.98, 0.0, 13.34], [0.0, 1.98, 14.43], [0.0, 0.0, 15.78], [1.98, 1.98, 15.78], [1.98, 0.0, 17.13], [0.0, 1.98, 18.22], [1.98, 0.0, 20.09], [0.0, 1.98, 21.18], [0.0, 0.0, 22.53], [1.98, 1.98, 22.53], [1.98, 0.0, 23.88], [0.0, 1.98, 24.97], [1.98, 0.0, 26.85], [3.97, 1.95, 27.9], [0.0, 11.88, 29.35], [1.98, 1.95, 29.25], [1.98, 0.02, 30.7], [3.96, 2.15, 31.6], [1.98, 3.97, 6.58], [3.97, 5.95, 7.71], [0.0, 3.97, 9.04], [1.99, 5.95, 9.04], [1.98, 3.97, 10.38], [0.0, 5.95, 11.46], [1.98, 3.97, 13.34], [0.0, 5.95, 14.43], [0.0, 3.97, 15.78], [1.98, 5.95, 15.78], [1.98, 3.97, 17.13], [0.0, 5.95, 18.22], [1.98, 3.97, 20.09], [0.0, 5.95, 21.18], [0.0, 3.97, 22.53], [1.98, 5.95, 22.53], [1.98, 3.97, 23.88], [0.0, 5.95, 24.97], [1.98, 3.97, 26.85], [3.97, 5.98, 27.89], [0.0, 3.96, 29.15], [1.98, 5.98, 29.22], [1.98, 4.0, 30.45], [3.97, 5.8, 31.63], [1.98, 7.94, 6.58], [3.97, 9.92, 7.71], [0.0, 7.93, 9.04], [1.99, 9.92, 9.04], [1.98, 7.94, 10.38], [0.0, 9.92, 11.46], [1.98, 7.93, 13.34], [0.0, 9.92, 14.43], [0.0, 7.93, 15.78], [1.98, 9.92, 15.78], [1.98, 7.93, 17.13], [0.0, 9.92, 18.22], [1.98, 7.93, 20.09], [0.0, 9.92, 21.18], [0.0, 7.93, 22.53], [1.98, 9.92, 22.53], [1.98, 7.93, 23.88], [0.0, 9.92, 24.97], [1.98, 7.93, 26.85], [3.96, 9.91, 28.0], [0.0, 7.94, 29.33], [1.98, 9.92, 29.35], [1.98, 7.86, 30.7], [3.96, 9.93, 31.8], [3.93, 2.15, 54.17], [1.95, 0.9, 54.86], [1.95, 11.49, 52.74], [3.93, 9.94, 52.54], [3.93, 2.54, 50.46], [1.94, 0.98, 50.56], [1.94, 11.51, 48.44], [3.93, 9.95, 48.44], [3.93, 2.59, 46.34], [1.94, 1.03, 46.34], [1.94, 11.51, 44.25], [3.93, 9.95, 44.25], [3.93, 2.59, 42.16], [1.94, 1.03, 42.16], [1.94, 11.51, 40.07], [3.93, 9.95, 40.07], [3.94, 2.75, 37.9], [1.96, 1.19, 38.07], [1.97, 11.47, 36.18], [3.96, 9.99, 36.32], [3.96, 1.97, 34.2], [1.98, 0.46, 33.84], [3.93, 8.1, 54.17], [1.95, 6.85, 54.86], [1.95, 5.54, 52.74], [3.93, 3.99, 52.54], [3.93, 8.49, 50.46], [1.94, 6.93, 50.56], [1.94, 5.56, 48.44], [3.93, 4.0, 48.44], [3.93, 8.54, 46.34], [1.94, 6.98, 46.34], [1.94, 5.56, 44.25], [3.93, 4.0, 44.25], [3.93, 8.54, 42.16], [1.94, 6.98, 42.16], [1.94, 5.56, 40.07], [3.93, 4.0, 40.07], [3.94, 8.29, 38.15], [1.96, 6.78, 37.85], [1.97, 5.6, 35.5], [3.95, 3.99, 35.66], [3.96, 8.84, 34.17], [1.98, 7.4, 33.74]], "relaxed_positions_A": [[1.98, 0.0, 6.58], [3.97, 1.98, 7.71], [0.0, 0.0, 9.04], [1.99, 1.98, 9.04], [1.98, 0.0, 10.38], [0.0, 1.98, 11.46], [1.98, 0.0, 13.34], [0.0, 1.98, 14.43], [0.0, 0.0, 15.78], [1.98, 1.98, 15.78], [1.98, 0.0, 17.13], [0.0, 1.98, 18.22], [1.98, 0.0, 20.09], [0.0, 1.98, 21.18], [0.0, 0.0, 22.53], [1.98, 1.98, 22.53], [1.98, 0.0, 23.88], [0.0, 1.98, 24.97], [1.98, 0.0, 26.85], [3.97, 1.96, 27.91], [-0.0, 11.88, 29.36], [1.98, 1.95, 29.25], [1.98, 0.01, 30.69], [3.97, 2.15, 31.62], [1.98, 3.97, 6.58], [3.97, 5.95, 7.71], [0.0, 3.97, 9.04], [1.99, 5.95, 9.04], [1.98, 3.97, 10.38], [0.0, 5.95, 11.46], [1.98, 3.97, 13.34], [0.0, 5.95, 14.43], [0.0, 3.97, 15.78], [1.98, 5.95, 15.78], [1.98, 3.97, 17.13], [0.0, 5.95, 18.22], [1.98, 3.97, 20.09], [0.0, 5.95, 21.18], [0.0, 3.97, 22.53], [1.98, 5.95, 22.53], [1.98, 3.97, 23.88], [0.0, 5.95, 24.97], [1.98, 3.97, 26.85], [3.97, 5.98, 27.9], [-0.0, 3.96, 29.15], [1.98, 5.98, 29.23], [1.98, 4.0, 30.49], [3.97, 5.79, 31.66], [1.98, 7.94, 6.58], [3.97, 9.92, 7.71], [0.0, 7.93, 9.04], [1.99, 9.92, 9.04], [1.98, 7.94, 10.38], [0.0, 9.92, 11.46], [1.98, 7.93, 13.34], [0.0, 9.92, 14.43], [0.0, 7.93, 15.78], [1.98, 9.92, 15.78], [1.98, 7.93, 17.13], [0.0, 9.92, 18.22], [1.98, 7.93, 20.09], [0.0, 9.92, 21.18], [0.0, 7.93, 22.53], [1.98, 9.92, 22.53], [1.98, 7.93, 23.88], [0.0, 9.92, 24.97], [1.98, 7.93, 26.85], [3.97, 9.91, 28.0], [-0.0, 7.94, 29.34], [1.98, 9.92, 29.35], [1.98, 7.86, 30.71], [3.97, 9.94, 31.82], [3.95, 2.15, 54.21], [1.96, 0.91, 54.91], [1.96, 11.5, 52.78], [3.95, 9.95, 52.58], [3.95, 2.54, 50.51], [1.96, 0.99, 50.61], [1.96, 11.52, 48.48], [3.94, 9.96, 48.48], [3.94, 2.59, 46.39], [1.96, 1.03, 46.39], [1.96, 11.52, 44.3], [3.94, 9.96, 44.29], [3.94, 2.59, 42.2], [1.96, 1.03, 42.2], [1.96, 11.52, 40.11], [3.94, 9.96, 40.11], [3.95, 2.77, 37.93], [1.96, 1.21, 38.11], [1.98, 11.49, 36.23], [3.96, 10.0, 36.36], [3.96, 1.97, 34.21], [1.98, 0.46, 33.88], [3.95, 8.1, 54.21], [1.96, 6.86, 54.91], [1.96, 5.55, 52.78], [3.95, 4.0, 52.58], [3.95, 8.49, 50.51], [1.96, 6.94, 50.61], [1.96, 5.57, 48.48], [3.94, 4.01, 48.48], [3.94, 8.54, 46.39], [1.96, 6.98, 46.39], [1.96, 5.57, 44.3], [3.94, 4.01, 44.29], [3.94, 8.54, 42.2], [1.96, 6.98, 42.2], [1.96, 5.57, 40.11], [3.94, 4.01, 40.11], [3.95, 8.3, 38.19], [1.96, 6.78, 37.89], [1.97, 5.62, 35.53], [3.95, 4.0, 35.69], [3.96, 8.89, 34.19], [1.98, 7.43, 33.77]], "largest_force_eV_per_A": 0.069}, "run_times": ["structure search with the learned potential PET-MAD and D3 (116 atoms): 201 s on 16 vCPUs (AMD EPYC).", "r²SCAN+rVV10 potentials and edges of a bulk crystal in our DFT code, 2 runs (2 to 6 atoms): 9 to 13 s each on 16 vCPUs (Intel Xeon).", "HSE06 band edges of a bulk crystal in our DFT code, 2 runs (2 to 6 atoms): 6 to 7 s each on 16 vCPUs (AMD EPYC, Intel Xeon).", "r²SCAN+rVV10 relaxation of a slab in our DFT code, 3 runs (44 to 116 atoms): 21 to 258 s each on 16 vCPUs (AMD EPYC).", "r²SCAN+rVV10 single point of a slab in our DFT code, 3 runs (44 to 116 atoms): 43 to 228 s each on 16 vCPUs (AMD EPYC, Intel Xeon)."]}